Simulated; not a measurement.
{"formula": "Sr3Si4P6", "space_group": "P2_1/m", "property": "infrared spectrum", "method": {"name": "r²SCAN, from the harmonic vibrations at Γ and the Born charges", "program": "dft", "known_error": "In our tests of r²SCAN on 200 measured infrared and Raman lines of 41 crystals, half of the frequencies were within 1.6% and nine in ten within 7%, soft ones worst, but no intensity was compared with a measurement."}, "notes": ["By symmetry, the optical modes are 23Ag + 16Bg, seen in Raman spectra alone; and 15Au + 21Bu, seen in infrared spectra alone.", "Only a few kinds of bond are examined in naming a mode's motion, so it may also stretch others.", "The lines are at their harmonic, transverse frequencies, and a negative one is imaginary. Stability away from Γ wasn't calculated. Intensities are areas, averaged over directions and for a mole of the formula as it's written. A relative one has the largest as 100, and is null where symmetry forbids the line. Brackets give the direction of the field that is absorbed. Only the main shares of the kinetic energy are given."], "caution": "Some of these results are doubtful; see the notes after them.", "values": {"infrared_active_lines": 36, "strongest_line_cm-1": null, "as_calculated_for_the_unstable_structure": {"strongest_line_cm-1": 441, "its_intensity_km_per_mol": 1168, "total_intensity_km_per_mol": 5720, "highest_polar_longitudinal_frequency_cm-1": 517, "lines": [{"frequency_cm-1": -75, "symmetry": "Au (∥ b)", "relative_intensity": 22, "raman_active": false, "kinetic_energy": "P 70%, Sr 23%"}, {"frequency_cm-1": -28, "symmetry": "Au (∥ b)", "relative_intensity": 0, "raman_active": false, "kinetic_energy": "Sr 69%, P 31%"}, {"frequency_cm-1": -24, "symmetry": "Bg", "relative_intensity": null, "raman_active": true, "kinetic_energy": "Sr 73%, P 27%"}, {"frequency_cm-1": 31, "symmetry": "Bg", "relative_intensity": null, "raman_active": true, "kinetic_energy": "Sr 74%, P 24%"}, {"frequency_cm-1": 65, "symmetry": "Ag", "relative_intensity": null, "raman_active": true, "kinetic_energy": "Sr 93%"}, {"frequency_cm-1": 71, "symmetry": "Bg", "relative_intensity": null, "raman_active": true, "kinetic_energy": "P 74%"}, {"frequency_cm-1": 73, "symmetry": "Au (∥ b)", "relative_intensity": 0, "raman_active": false, "kinetic_energy": "Sr 96%"}, {"frequency_cm-1": 78, "symmetry": "Ag", "relative_intensity": null, "raman_active": true, "kinetic_energy": "Sr 97%"}, {"frequency_cm-1": 85, "symmetry": "Bu (⊥ b)", "relative_intensity": 2, "raman_active": false, "kinetic_energy": "Sr 95%"}, {"frequency_cm-1": 86, "symmetry": "Au (∥ b)", "relative_intensity": 0, "raman_active": false, "kinetic_energy": "P 68%, Sr 29%"}, {"frequency_cm-1": 88, "symmetry": "Ag", "relative_intensity": null, "raman_active": true, "kinetic_energy": "Sr 96%"}, {"frequency_cm-1": 90, "symmetry": "Bg", "relative_intensity": null, "raman_active": true, "kinetic_energy": "P 74%, Sr 25%"}, {"frequency_cm-1": 96, "symmetry": "Bu (⊥ b)", "relative_intensity": 0, "raman_active": false, "kinetic_energy": "Sr 95%"}, {"frequency_cm-1": 96, "symmetry": "Ag", "relative_intensity": null, "raman_active": true, "kinetic_energy": "Sr 89%"}, {"frequency_cm-1": 104, "symmetry": "Ag", "relative_intensity": null, "raman_active": true, "kinetic_energy": "Sr 93%"}, {"frequency_cm-1": 108, "symmetry": "Bu (⊥ b)", "relative_intensity": 6, "raman_active": false, "kinetic_energy": "Sr 75%, Si 16%"}, {"frequency_cm-1": 118, "symmetry": "Au (∥ b)", "relative_intensity": 12, "raman_active": false, "kinetic_energy": "Si 52%, Sr 24%, P 24%"}, {"frequency_cm-1": 121, "symmetry": "Ag", "relative_intensity": null, "raman_active": true, "kinetic_energy": "P 53%, Si 36%"}, {"frequency_cm-1": 123, "symmetry": "Bu (⊥ b)", "relative_intensity": 13, "raman_active": false, "kinetic_energy": "Sr 50%, P 28%, Si 22%"}, {"frequency_cm-1": 126, "symmetry": "Au (∥ b)", "relative_intensity": 0, "raman_active": false, "kinetic_energy": "P 68%, Si 32%"}, {"frequency_cm-1": 139, "symmetry": "Bu (⊥ b)", "relative_intensity": 11, "raman_active": false, "kinetic_energy": "Sr 58%, P 27%, Si 15%"}, {"frequency_cm-1": 141, "symmetry": "Bg", "relative_intensity": null, "raman_active": true, "kinetic_energy": "Sr 53%, P 35%"}, {"frequency_cm-1": 142, "symmetry": "Bg", "relative_intensity": null, "raman_active": true, "kinetic_energy": "P 45%, Sr 37%, Si 18%"}, {"frequency_cm-1": 143, "symmetry": "Ag", "relative_intensity": null, "raman_active": true, "kinetic_energy": "Sr 78%"}, {"frequency_cm-1": 145, "symmetry": "Bu (⊥ b)", "relative_intensity": 28, "raman_active": false, "kinetic_energy": "Sr 68%, P 18%"}, {"frequency_cm-1": 158, "symmetry": "Bu (⊥ b)", "relative_intensity": 2, "raman_active": false, "kinetic_energy": "Sr 40%, P 33%, Si 28%"}, {"frequency_cm-1": 159, "symmetry": "Bg", "relative_intensity": null, "raman_active": true, "kinetic_energy": "P 67%, Si 21%"}, {"frequency_cm-1": 162, "symmetry": "Au (∥ b)", "relative_intensity": 0, "raman_active": false, "kinetic_energy": "P 63%, Si 30%"}, {"frequency_cm-1": 168, "symmetry": "Ag", "relative_intensity": null, "raman_active": true, "kinetic_energy": "P 62%, Si 30%"}, {"frequency_cm-1": 175, "symmetry": "Ag", "relative_intensity": null, "raman_active": true, "kinetic_energy": "P 52%, Si 36%"}, {"frequency_cm-1": 175, "symmetry": "Bg", "relative_intensity": null, "raman_active": true, "kinetic_energy": "P 85%"}, {"frequency_cm-1": 181, "symmetry": "Au (∥ b)", "relative_intensity": 0, "raman_active": false, "kinetic_energy": "P 85%"}, {"frequency_cm-1": 187, "symmetry": "Bg", "relative_intensity": null, "raman_active": true, "kinetic_energy": "Si 52%, P 42%"}, {"frequency_cm-1": 194, "symmetry": "Bu (⊥ b)", "relative_intensity": 12, "raman_active": false, "kinetic_energy": "P 48%, Si 43%"}, {"frequency_cm-1": 202, "symmetry": "Au (∥ b)", "relative_intensity": 0, "raman_active": false, "kinetic_energy": "P 74%, Si 26%"}, {"frequency_cm-1": 203, "symmetry": "Ag", "relative_intensity": null, "raman_active": true, "kinetic_energy": "P 64%, Si 30%"}, {"frequency_cm-1": 206, "symmetry": "Bu (⊥ b)", "relative_intensity": 12, "raman_active": false, "kinetic_energy": "P 68%, Si 26%"}, {"frequency_cm-1": 211, "symmetry": "Au (∥ b)", "relative_intensity": 15, "raman_active": false, "kinetic_energy": "P 57%, Si 39%"}, {"frequency_cm-1": 216, "symmetry": "Bg", "relative_intensity": null, "raman_active": true, "kinetic_energy": "P 74%, Si 26%"}, {"frequency_cm-1": 239, "symmetry": "Bg", "relative_intensity": null, "raman_active": true, "kinetic_energy": "P 69%, Si 24%"}, {"frequency_cm-1": 239, "symmetry": "Ag", "relative_intensity": null, "raman_active": true, "kinetic_energy": "P 75%, Si 23%"}, {"frequency_cm-1": 241, "symmetry": "Bu (⊥ b)", "relative_intensity": 0, "raman_active": false, "kinetic_energy": "P 73%, Si 23%"}, {"frequency_cm-1": 245, "symmetry": "Ag", "relative_intensity": null, "raman_active": true, "kinetic_energy": "P 66%, Si 28%"}, {"frequency_cm-1": 246, "symmetry": "Bu (⊥ b)", "relative_intensity": 5, "raman_active": false, "kinetic_energy": "P 81%, Si 17%"}, {"frequency_cm-1": 252, "symmetry": "Ag", "relative_intensity": null, "raman_active": true, "kinetic_energy": "P 80%"}, {"frequency_cm-1": 254, "symmetry": "Au (∥ b)", "relative_intensity": 0, "raman_active": false, "kinetic_energy": "Si 51%, P 48%"}, {"frequency_cm-1": 291, "symmetry": "Bu (⊥ b)", "relative_intensity": 11, "raman_active": false, "kinetic_energy": "P 66%, Si 31%"}, {"frequency_cm-1": 304, "symmetry": "Ag", "relative_intensity": null, "raman_active": true, "kinetic_energy": "P 69%, Si 30%"}, {"frequency_cm-1": 311, "symmetry": "Bu (⊥ b)", "relative_intensity": 0, "raman_active": false, "kinetic_energy": "Si 70%, P 30%", "motion": "stretches Si–Si"}, {"frequency_cm-1": 351, "symmetry": "Ag", "relative_intensity": null, "raman_active": true, "kinetic_energy": "P 98%"}, {"frequency_cm-1": 353, "symmetry": "Bu (⊥ b)", "relative_intensity": 0, "raman_active": false, "kinetic_energy": "P 96%"}, {"frequency_cm-1": 363, "symmetry": "Ag", "relative_intensity": null, "raman_active": true, "kinetic_energy": "P 98%", "motion": "stretches Si–P"}, {"frequency_cm-1": 365, "symmetry": "Bu (⊥ b)", "relative_intensity": 0, "raman_active": false, "kinetic_energy": "P 98%", "motion": "stretches Si–P"}, {"frequency_cm-1": 381, "symmetry": "Bg", "relative_intensity": null, "raman_active": true, "kinetic_energy": "P 67%, Si 33%", "motion": "stretches Si–P"}, {"frequency_cm-1": 407, "symmetry": "Ag", "relative_intensity": null, "raman_active": true, "kinetic_energy": "Si 70%, P 30%", "motion": "stretches Si–P"}, {"frequency_cm-1": 408, "symmetry": "Bu (⊥ b)", "relative_intensity": 23, "raman_active": false, "kinetic_energy": "Si 62%, P 38%", "motion": "stretches Si–P"}, {"frequency_cm-1": 412, "symmetry": "Au (∥ b)", "relative_intensity": 0, "raman_active": false, "kinetic_energy": "P 63%, Si 36%", "motion": "stretches Si–P"}, {"frequency_cm-1": 416, "symmetry": "Ag", "relative_intensity": null, "raman_active": true, "kinetic_energy": "Si 52%, P 48%", "motion": "stretches Si–P"}, {"frequency_cm-1": 418, "symmetry": "Bu (⊥ b)", "relative_intensity": 28, "raman_active": false, "kinetic_energy": "Si 56%, P 44%", "motion": "stretches Si–P"}, {"frequency_cm-1": 434, "symmetry": "Bg", "relative_intensity": null, "raman_active": true, "kinetic_energy": "Si 60%, P 40%", "motion": "stretches Si–P"}, {"frequency_cm-1": 435, "symmetry": "Bu (⊥ b)", "relative_intensity": 22, "raman_active": false, "kinetic_energy": "Si 51%, P 49%", "motion": "stretches Si–P"}, {"frequency_cm-1": 441, "symmetry": "Bu (⊥ b)", "relative_intensity": 100, "raman_active": false, "kinetic_energy": "Si 53%, P 47%", "motion": "stretches Si–P"}, {"frequency_cm-1": 441, "symmetry": "Ag", "relative_intensity": null, "raman_active": true, "kinetic_energy": "Si 52%, P 48%", "motion": "stretches Si–P"}, {"frequency_cm-1": 442, "symmetry": "Au (∥ b)", "relative_intensity": 0, "raman_active": false, "kinetic_energy": "Si 61%, P 39%", "motion": "stretches Si–P"}, {"frequency_cm-1": 447, "symmetry": "Au (∥ b)", "relative_intensity": 71, "raman_active": false, "kinetic_energy": "Si 60%, P 39%", "motion": "stretches Si–P"}, {"frequency_cm-1": 451, "symmetry": "Ag", "relative_intensity": null, "raman_active": true, "kinetic_energy": "Si 59%, P 41%", "motion": "stretches Si–P and Si–Si"}, {"frequency_cm-1": 466, "symmetry": "Bg", "relative_intensity": null, "raman_active": true, "kinetic_energy": "Si 62%, P 38%", "motion": "stretches Si–P"}, {"frequency_cm-1": 484, "symmetry": "Au (∥ b)", "relative_intensity": 0, "raman_active": false, "kinetic_energy": "Si 66%, P 34%", "motion": "stretches Si–P"}, {"frequency_cm-1": 486, "symmetry": "Bu (⊥ b)", "relative_intensity": 31, "raman_active": false, "kinetic_energy": "Si 60%, P 39%", "motion": "stretches Si–P"}, {"frequency_cm-1": 490, "symmetry": "Bg", "relative_intensity": null, "raman_active": true, "kinetic_energy": "Si 69%, P 31%", "motion": "stretches Si–P"}, {"frequency_cm-1": 492, "symmetry": "Ag", "relative_intensity": null, "raman_active": true, "kinetic_energy": "Si 63%, P 37%", "motion": "stretches Si–P"}, {"frequency_cm-1": 498, "symmetry": "Ag", "relative_intensity": null, "raman_active": true, "kinetic_energy": "Si 92%", "motion": "stretches Si–Si"}, {"frequency_cm-1": 499, "symmetry": "Bu (⊥ b)", "relative_intensity": 60, "raman_active": false, "kinetic_energy": "Si 65%, P 34%", "motion": "stretches Si–P"}, {"frequency_cm-1": 504, "symmetry": "Bg", "relative_intensity": null, "raman_active": true, "kinetic_energy": "Si 93%", "motion": "stretches Si–Si"}, {"frequency_cm-1": 514, "symmetry": "Ag", "relative_intensity": null, "raman_active": true, "kinetic_energy": "Si 66%, P 34%", "motion": "stretches Si–P"}]}}, "structure": {"cell": {"a": 7.423, "b": 7.205, "c": 11.153, "beta": 99.62}, "sites": [["Sr", "2e", 0.0025, 0.25, 0.0119], ["Sr", "2e", 0.4143, 0.25, 0.6546], ["Sr", "2e", 0.9087, 0.25, 0.6413], ["Si", "2e", 0.3217, 0.25, 0.3054], ["Si", "2e", 0.8312, 0.25, 0.3061], ["Si", "4f", 0.4765, 0.5773, 0.9067], ["P", "2e", 0.1083, 0.25, 0.428], ["P", "2e", 0.6049, 0.25, 0.4237], ["P", "4f", 0.1957, 0.0011, 0.8151], ["P", "4f", 0.2879, 0.5009, 0.1842]], "relaxed_in": "r²SCAN", "starting_structure": "a guess, made by putting other elements into another crystal's structure, and relaxing or resizing it with learned potentials"}, "ground_state": {"method": "r²SCAN", "program": "dft", "energy_above_hull_meV_per_atom": 3, "magnetic_order": "none"}, "notes_on_the_results": {"notes": ["No line or strength counts as a value, since the structure is unstable.", "The Born charges, as means over directions and each element's atoms, are 2.78 for Sr, 1.59 for Si and −2.45 for P. A line's dipole needn't follow from the mean Born charges, since their principal values run from 1.76 to 3.30 for Sr, from 0.39 to 2.98 for Si and from −3.63 to −1.65 for P.", "An imaginary frequency means that in r²SCAN the crystal would distort along that vibration. Moving the atoms along the vibration at 75i cm⁻¹ would lower the space group to P2_1.", "The remaining notes are on the crystal's structure and ground state.", "At its size, the gap in r²SCAN is typically 20 to 40% too narrow, by our tests, and can be under half the real one."]}, "run_times": {"this_property": ["r²SCAN DFPT Γ-point phonons, permittivity and Born charges with their ground state (26 atoms, 48 k-points, 144-point k-mesh for the density and further k-points of its own for the field's response): 9.7 min on 16 vCPUs (Intel Xeon)."]}}